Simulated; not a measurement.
{"series": "Pairs of S on a site of N with a defect on a site of Al in wurtzite AlN, at the charge +2", "what_changes": "the partner", "about": "These values are gathered from the members' own records, and the series may have further members that aren't given here. A pair of members is compared in the methods that have both. The methods disagree on it if two put it in opposite orders, each by more than any stated margin, and it's otherwise too close to tell if one is within that margin. Signs are counted likewise. A percentage is null where the mean size is within the margin. Agreement between methods doesn't show that they're right.", "quantities": [{"quantity": "the relaxation volume with the Fermi level tied to the conduction band's edge, in Å³", "methods_and_checks": ["Plane-wave PAW DFT, from supercells' stresses, with each method on its own lattice. Against measurements, and as a share of their mean size, HSE06 missed the volumes of 12 dopants in Si, Ge, GaAs and diamond by 20% on average, the pressure shifts of 16 levels in Si, Ge, GaAs and InP by 19%, and the traceless dipoles of 6 defects in Si and diamond by 26%, with every clear sign right. Most of those levels' shifts are largely the band's own. No other host was checked, and so no oxide or nitride."], "members": [{"member": "Ca on a site of Al", "note": "In the search this pair lay above its separated parts at every Fermi level, so it isn't bound, and would last only while they can't move.", "HSE06": 38.3, "DD-r²SCAN": 38.3, "r²SCAN": 37.9}, {"member": "Ge on a site of Al", "note": "In the search this pair lay above its separated parts at every Fermi level, so it isn't bound, and would last only while they can't move.", "HSE06": 27.2, "DD-r²SCAN": 27.0, "r²SCAN": 27.1}, {"member": "Hf on a site of Al", "note": "In the search this pair lay above its separated parts at every Fermi level, so it isn't bound, and would last only while they can't move.", "HSE06": 34.4, "DD-r²SCAN": 34.5, "r²SCAN": 34.3}, {"member": "Si on a site of Al", "note": "In the search this pair lay above its separated parts at every Fermi level, so it isn't bound, and would last only while they can't move.", "HSE06": 23.7, "DD-r²SCAN": 23.7, "r²SCAN": 23.6}, {"member": "Ti on a site of Al", "note": "In the search this pair lay above its separated parts at every Fermi level, so it isn't bound, and would last only while they can't move.", "HSE06": 28.5, "DD-r²SCAN": 28.6, "r²SCAN": 28.6}], "agreement": {"margin": 0.7, "all methods": {"on_each_member's_sign": {"agree": 5, "disagree": 0}, "on_each_pair's_order": {"agree": 10, "disagree": 0}}, "DD-r²SCAN against HSE06": {"on_each_member's_sign": {"agree": 5, "disagree": 0}, "on_each_pair's_order": {"agree": 10, "disagree": 0}, "mean_difference": 0.0, "mean_absolute_difference_as_percent_of_the_mean_size": 0.3, "mean_absolute_difference_in_changes_between_members_as_percent_of_their_mean_size": 1.9}, "r²SCAN against HSE06": {"on_each_member's_sign": {"agree": 5, "disagree": 0}, "on_each_pair's_order": {"agree": 10, "disagree": 0}, "mean_difference": -0.12, "mean_absolute_difference_as_percent_of_the_mean_size": 0.5, "mean_absolute_difference_in_changes_between_members_as_percent_of_their_mean_size": 2.7}}}]}